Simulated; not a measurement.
{"formula": "K2RuF5", "space_group": "C2/m", "property": "magnetic ground state among collinear orders", "method": {"name": "r²SCAN", "program": "dft", "known_error": "On insulators without a U in our tests, it told rightly whether a magnet has a net moment or is an antiferromagnet in 124 of 135, missed measured ordered moments by 0.4 μB on average, and gave an order to 9 of 22 that really have none. Its competing phases and elements may have used any of our builds. Put on one zero, their energies agreed within 0.13 meV per atom in nine of ten, but about one magnetic run in fifty ended in another state."}, "notes": ["The moments are spins alone, and a site's is that within a sphere whose radius is about 0.4 of its atom's shortest bond. That holds only a third to three quarters of a 4d or 5d ion's spin.", "A label such as F2 counts that element's sites, in the structure's order."], "caution": "Some of these results are doubtful; see the notes after them.", "structure": {"cell": {"a": 13.068, "b": 5.816, "c": 7.343, "beta": 117.96}, "sites": [["K", "4i", 0.0317, 0, 0.7532], ["K", "4i", 0.3285, 0, 0.7193], ["Ru", "4i", 0.3125, 0, 0.2219], ["F", "4e", 0.25, 0.25, 0], ["F", "4i", 0.158, 0, 0.2116], ["F", "4i", 0.4498, 0, 0.1758], ["F", "8j", 0.133, 0.2547, 0.5674]], "relaxed_in": "r²SCAN", "starting_structure": "a guess, made by putting other elements into another crystal's structure, and relaxing or resizing it with learned potentials"}, "values": {"magnetic_order": "antiferromagnetic", "kind_of_order_is_decided_in_this_method": true, "net_moment_μB_per_formula_unit": 0.0, "site_moments_μB": {"Ru": [0.62, -0.62], "F2": [0.03, -0.03], "F3": [0.04, -0.04]}, "list_of_orders": [{"order": "spins opposed in all of the Ru–Ru pairs at 4.09 Å, all at 4.68 Å, none at 5.82 Å, none at 5.84 Å and none at 7.04 Å", "energy_meV_per_magnetic_atom": -1.7}, {"order": "the ground state's order (spins opposed in all of the Ru–Ru pairs at 4.09 Å, all at 4.68 Å, none at 5.82 Å, all at 5.84 Å and all at 7.04 Å)", "energy_meV_per_magnetic_atom": -1.7}, {"order": "spins opposed in all of the Ru–Ru pairs at 4.09 Å, none at 4.68 Å, none at 5.82 Å, none at 5.84 Å and all at 7.04 Å", "energy_meV_per_magnetic_atom": -1.6}, {"order": "spins opposed in all of the Ru–Ru pairs at 4.09 Å, none at 4.68 Å, none at 5.82 Å, all at 5.84 Å and none at 7.04 Å", "energy_meV_per_magnetic_atom": -1.6}, {"order": "parallel spins", "energy_meV_per_magnetic_atom": 0}]}, "ground_state": {"method": "r²SCAN", "program": "dft", "energy_above_hull_meV_per_atom": 48}, "notes_on_the_results": {"notes": ["By their coarse meshes of k-points, the list's energies can be several meV off.", "Spins are opposed in all of the Ru–Ru pairs at 4.09 Å and in all at 4.68 Å. The spins form alternating (001) layers, 2.9 to 3.6 Å apart. The pairs that F bridges at over 140° are Ru–F–Ru at 4.09 Å (180°), all opposed.", "This is the lowest state found from 13 collinear starts. The list's distances and energies, per Ru, are from rougher runs with fewer k-points, on the structure relaxed from parallel spins. With the full k-points, and relaxed only where that promised a gain, this state lies 1.7 meV per Ru below parallel spins. Relaxing this order promised next to no gain, so its structure is the one to which the parallel start relaxed. The list leaves out further states, from −1.1 up.", "Without a U, the gap in r²SCAN of a compound with moments on an open d shell can be several times too narrow.", "The ground state leaves out spin–orbit coupling, which is strong on Ru, and can change or remove the moments, and with them the order and any gap."]}}